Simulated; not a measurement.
{"formula": "La2SiO4(CO3)", "space_group": "P-1", "property": "lattice thermal conductivity", "of": {"temperature_K": 300}, "method": {"name": "the phonons' Boltzmann equation with three-phonon, four-phonon and isotope scattering, and wave-like tunnelling between branches, on forces from r²SCAN", "program": "The DFT code, phono3py 4.13 and FourPhonon 1.3, with our own scripts for the force constants", "known_error": "In our test of r²SCAN near 300 K on 44 crystals that are bonded in three dimensions, it lay typically 13% above single crystals' measured values and 50% above polycrystals', and one in ten was off by a factor of 2."}, "notes": ["The crystal is taken as perfectly ordered, and any mixing of its elements on one kind of site, as in a solid solution, would usually lower the conductivity, and greatly if their masses differ widely.", "The conductivity is a mean over directions, for the perfect lattice as it is at 0 K, whether or not that survives to this temperature.", "The force constants were fitted to the forces in 142 randomly displaced supercells, with Born charges found by perturbation theory with r²SCAN.", "The strongest bonds set the cubic forces' share, which says little of a loosely held atom.", "The carriers' medians are weighted by the heat that each mode carries, and that of the free path needn't be the product of the other two. These medians follow whichever modes still carry the heat, so more scattering can raise them.", "Branches are counted from the lowest at each wavevector.", "The phonons' mesh has 343 wavevectors, and a listed mode's share of the heat is that of all its equivalent wavevectors together. The modes nearest Γ also stand for the longer waves that the mesh misses, so their shares, and those of the lowest frequencies, depend on the mesh.", "Tunnelling between branches is in the conductivity, and is left out of the shares of the heat and of the medians.", "An element's sites are numbered in the order in which the structure lists them.", "Wavevectors q are in the reciprocal axes of the conventional cell.", "The remaining notes are on the crystal's structure and ground state.", "The gap in r²SCAN is typically 20 to 30% too narrow, by our tests."], "values": {"conductivity_W_per_m_K": 2.3, "conductivity_by_axis_W_per_m_K": {"a": 2.5, "b": 2.3, "c": 2.1}, "principal_conductivities_W_per_m_K": [2.0, 2.3, 2.6], "isotopically_pure_conductivity_W_per_m_K": 2.3, "conductivity_in_100_nm_grains_W_per_m_K": 1.9, "conductivity_by_axis_within_one_100_nm_grain_W_per_m_K": {"a": 2.1, "b": 1.9, "c": 1.7}, "frequency_below_which_heat_is_carried_in_100_nm_grains_cm-1": {"50%": 68, "90%": 278}, "percent_of_heat_by_the_lowest_three_branches_in_100_nm_grains": 55, "lattice_thermal_diffusivity_mm2_per_s": 1.1, "isochoric_heat_capacity_MJ_per_m3_K": 2.19, "heat_carriers": {"median_free_path_nm": 12, "median_speed_km_per_s": 2.5, "median_lifetime_ps": 4.5, "percent_of_heat_capacity_that_carries_half_the_heat": 1.0}, "frequency_below_which_heat_is_carried_cm-1": {"50%": 53, "90%": 238}, "percent_of_heat_by_frequency_cm-1": {"0 to 50": 46, "50 to 100": 27, "100 to 150": 11, "150 to 200": 5, "200 to 250": 2, "250 to 300": 2, "300 to 350": 1, "350 to 400": 1, "over 400": 5}, "percent_of_heat_by_branch": {"1": 25, "2": 27, "3": 12, "4": 3, "5": 3, "6": 3, "7 to 66": 26}, "modes_that_carry_the_most_heat": [{"branch": 1, "at": "q = (0, 1/7, 0)", "equivalent_wavevectors": 2, "frequency_cm-1": 18, "speed_km_per_s": 2.7, "lifetime_ps": 54, "percent_of_heat": 2.9}, {"branch": 1, "at": "q = (1/7, 0, 0)", "equivalent_wavevectors": 2, "frequency_cm-1": 23, "speed_km_per_s": 2.8, "lifetime_ps": 38, "percent_of_heat": 2.5}, {"branch": 2, "at": "q = (1/7, 0, 0)", "equivalent_wavevectors": 2, "frequency_cm-1": 26, "speed_km_per_s": 3.5, "lifetime_ps": 25, "percent_of_heat": 2.4}, {"branch": 3, "at": "q = (0, 1/7, 0)", "equivalent_wavevectors": 2, "frequency_cm-1": 43, "speed_km_per_s": 5.6, "lifetime_ps": 10, "percent_of_heat": 2.4}, {"branch": 2, "at": "q = (0, 0, 1/7)", "equivalent_wavevectors": 2, "frequency_cm-1": 24, "speed_km_per_s": 3.0, "lifetime_ps": 33, "percent_of_heat": 2.4}, {"branch": 1, "at": "q = (1/7, 0, −1/7)", "equivalent_wavevectors": 2, "frequency_cm-1": 21, "speed_km_per_s": 2.7, "lifetime_ps": 37, "percent_of_heat": 2.1}, {"branch": 3, "at": "q = (0, 0, 1/7)", "equivalent_wavevectors": 2, "frequency_cm-1": 46, "speed_km_per_s": 5.5, "lifetime_ps": 9.0, "percent_of_heat": 2.1}, {"branch": 2, "at": "q = (0, 1/7, 0)", "equivalent_wavevectors": 2, "frequency_cm-1": 21, "speed_km_per_s": 3.0, "lifetime_ps": 28, "percent_of_heat": 2.0}], "heat_capacity_weighted_anharmonic_linewidth_percent_of_frequency": 2.4, "cubic_forces_at_classical_thermal_displacements_percent_of_harmonic": 13, "four_phonon_percent_of_heat_carrying_phonons_scattering": 13, "tunnelling_percent_of_conductivity": 15}, "structure": {"cell": {"a": 6.751, "b": 6.759, "c": 7.028, "alpha": 94.42, "beta": 117.38, "gamma": 90.76}, "sites": [["La", "2i", 0.2177, 0.361, 0.2888], ["La", "2i", 0.2496, 0.0956, 0.7886], ["Si", "2i", 0.2471, 0.8502, 0.2711], ["C", "2i", 0.3155, 0.5969, 0.7666], ["O", "2i", 0.0141, 0.723, 0.1013], ["O", "2i", 0.1628, 0.0181, 0.3987], ["O", "2i", 0.1735, 0.7255, 0.7531], ["O", "2i", 0.2407, 0.4244, 0.6617], ["O", "2i", 0.3647, 0.9706, 0.1539], ["O", "2i", 0.4036, 0.6916, 0.4278], ["O", "2i", 0.475, 0.3613, 0.1201]], "relaxed_in": "r²SCAN", "starting_structure": "a guess, made by putting other elements into another crystal's structure, and relaxing or resizing it with learned potentials"}, "ground_state": {"method": "r²SCAN", "program": "dft", "energy_above_hull_meV_per_atom": 0, "magnetic_order": "none"}, "notes_on_the_results": {"notes": ["The direction of the lowest principal value lies 39° from c.", "The conductivity would be 14% higher without four-phonon scattering, and unchanged in the relaxation-time approximation.", "Our own correction for the longest sound waves, which phono3py's mesh samples poorly, gives 13% of the conductivity.", "The grains' walls are taken to scatter every phonon. The conductivity in grains includes 0.34 W/(m K) of tunnelling, which was calculated again with the walls' scattering added to the modes' widths. The values by axis within one grain include tunnelling.", "Tunnelling isn't calculated again for the mean values without four-phonon scattering and with one isotope of each element, but is held at 0.34 W/(m K).", "By the fitted force constants, the lowest optical mode at Γ is 66 cm⁻¹, with 81% of its kinetic energy on La (74% on La1) and 16% on O; and the lowest mode of the waves that double the cell, at q = (0, 0, 1/2), is 47 cm⁻¹, with 72% of its kinetic energy on La (69% on La1) and 24% on O. A mode can be low because its atoms are heavy, so these shares needn't show which atom is held most loosely.", "A separate calculation of its harmonic spectrum, by frozen waves, found no imaginary mode at its own wavevectors."]}, "run_times": {"this_property": ["Drawing of randomly displaced supercells: 4 s on 4 vCPUs (Intel Xeon).", "r²SCAN single point, 118 runs: from 7 s (110 atoms, 2 k-points) to 30 s (110 atoms, 2×2×2 k-mesh) on 16 vCPUs (AMD EPYC), summing to 27 min.", "r²SCAN single point, 28 runs (66 atoms, 4 k-points): 20 to 24 s each on 4 vCPUs (AMD EPYC), summing to 10 min.", "r²SCAN DFPT permittivity and Born charges with their ground state (22 atoms, 48 k-points, further k-points of its own for the field's response): 56 s on 16 vCPUs (Intel Xeon).", "phono3py and FourPhonon, phonon Boltzmann transport with three-phonon scattering and randomly sampled four-phonon processes, after a fit of force constants to given forces (22 atoms, 343 three-phonon q-points): 18 min on 16 vCPUs (AMD EPYC).", "Together these used 13 vCPU-hours."]}}